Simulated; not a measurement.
{"material": "Fm-3m ZrO₂(110) on R3m BaTiO₃(11-20)", "family": "junctions of semiconductors and insulators", "design": {"substrate": "BaTiO3 R3m", "film": "ZrO2 Fm-3m", "fit": 1}, "method": "One abrupt interface between two stoichiometric slabs in vacuum, at 0 K, with the film strained to the substrate. Indices are on the axes of each space group's standard setting. Each crystal was relaxed beforehand in r²SCAN+rVV10 in VASP. The learned potential PET-MAD ranked its faces and endings, and with D3 chose the arrangement, and but for magnetic metals and some other magnets set the film's thinning and inner displacements and each slab's far face, which DFT holds as they are. r²SCAN+rVV10 in our DFT code (PAW, 480 eV, dipole correction) relaxed up to 6 Å on each side of the interface, and the same atoms of each slab alone, for up to three pairs of endings. The values are those of the pair with the highest work of separation less the cost of its two cuts, which is the potential's less what the bare slabs gain in DFT. Band edges are those of the unstrained bulk crystals in HSE06, plus any spin–orbit shift from r²SCAN in VASP, lined up by the atoms' potentials in each slab's middle, and followed to the interface along any field there.", "check_against_measurements": {"summary": "The valence offsets were compared with published measurements on 103 pairs, whatever face was measured, and the conduction offsets on 40, many of them derived from measured gaps. They were 0.91 and 0.93 eV off (root mean square). Half of the valence offsets were within 0.38 eV, but 19 missed by over 1 eV, and the worst by 3.9 eV. Sorted afterwards, those with a face that is said to be made neutral by a partly filled plane, or with a warning of a field, did no better than predicting no change, and those with a gap of over 6 eV were about 1.2 eV off. The work and the dipole are unchecked. About a fifth of the library was added after this comparison: most of its magnets, ordered alloys and semimetals, every crystal of over 24 atoms, and those with Pr, Nd or a noble gas.", "properties": {"valence offset": {"bar": "missed, with a mean error in a change of 0.92 eV, against a bar of 0.35 and 1.76 for predicting no change", "least_change_taken_as_resolved": "0.95 eV"}, "conduction offset": {"bar": "missed, with a mean error in a change of 0.70 eV, against a bar of 0.35 and 1.42 for predicting no change", "least_change_taken_as_resolved": "0.95 eV"}}}, "known_limit": "Our DFT code often warns that a k-mesh, which is shifted off Γ, lacks the crystal's symmetry. For 107 bulk crystals with that warning, the HSE06 gaps were within 0.1 eV of VASP's. Its effect on the slabs is untested.", "warnings": ["Nothing tests how far the two crystals would react in time, or whether this interface could be grown. Other faces, endings or oxygen contents can give very different values."], "caution": "Some of these results are doubtful; see the notes after them.", "substrate": {"formula": "BaTiO3", "space_group": "R3m", "lattice_lengths_A": [5.654, 5.654, 6.944], "face": "(11-20)", "cells_in_the_ending": 1, "outer_planes_before_relaxing": "O, BaTiO at 1.4 Å, O₂ at 2.8 Å (the cut goes through a plane of O₂, and leaves it partly filled, with O)", "on_the_relaxed_bare_face": "each element's outermost atom lies at a depth of 0.0 Å for O, 1.0 Å for Ba and 1.2 Å for Ti", "hse06_gap_eV": 3.67, "r2scan_rvv10_gap_without_spin_orbit_coupling_eV": 2.6, "spin_orbit_coupling_included": true, "bare_ionisation_energy_eV": 7.01, "bare_electron_affinity_eV": 3.35}, "film": {"formula": "ZrO2", "space_group": "Fm-3m", "lattice_lengths_A": [5.081, 5.081, 5.081], "face": "(110)", "cells_in_the_ending": 1, "outer_planes_before_relaxing": "ZrO₂, ZrO₂ at 1.8 Å", "on_the_relaxed_bare_face": "each element's outermost atom lies at a depth of 0.0 Å for O and 0.8 Å for Zr", "note": "The lattice lengths are the unstrained crystal's, and the bare levels the strained film's.", "hse06_gap_eV": 5.0, "r2scan_rvv10_gap_without_spin_orbit_coupling_eV": 3.89, "spin_orbit_coupling_included": true, "bare_ionisation_energy_eV": 7.33, "bare_electron_affinity_eV": 2.33}, "fit": "4 cells of ZrO₂(110) on 3 of BaTiO₃(11-20), with [1-10] along [0001], in 68.0 Å² and 237 atoms; the film is strained by −3.4% and −3.6% in the plane and +3.0% along its normal", "values": {"valence_offset_eV": -0.02, "conduction_offset_eV": 1.31, "work_of_separation_J_per_m2": 1.75, "shortest_distance_across_A": 1.88, "interface_dipole_eV": 0.29, "alignment": "between types I and II, as the two valence edges are nearly level"}, "standard_errors": {}, "definitions": {"valence_offset_eV": "The film's valence edge less the substrate's.", "conduction_offset_eV": "The film's conduction edge less the substrate's.", "work_of_separation_J_per_m2": "The energy to part the interface into two relaxed slabs, with the film still strained.", "shortest_distance_across_A": "The shortest distance between an atom of the substrate and one of the film.", "interface_dipole_eV": "How far joining raises the film's levels against the substrate's, from where a common vacuum level puts them."}, "search": ["the learned potential PET-MAD, with D3's dispersion, relaxed 32 placings, and has a work of separation of 1.82 J/m² for this one", "BaTiO₃ ends, before relaxing and in one cell of its face, in O, BaTiO at 1.4 Å, O₂ at 2.8 Å (the cut goes through a plane of O₂, and leaves it partly filled, with O)", "ZrO₂ ends, before relaxing and in one cell of its face, in ZrO₂, ZrO₂ at 1.8 Å"], "other_endings": [], "bonding": "shortest distance across 1.88 Å (O–Ti, the film's atom first); contacts within 1.17 times their covalent radii and 0.7 Å of both atoms' shortest: O–Ti 1.5 per nm² at 1.88 Å, Zr–O 4.4 per nm² at 2.05–2.14 Å, O–Ba 4.4 per nm² at 2.69–3.25 Å", "structure": {"cell_A": [[4.017, 5.664, 0.0], [-7.988, 5.664, 0.0], [0.0, 0.0, 53.76]], "symbols": "O Ba Ti O O O Ba Ti O O O Ba Ti O O O Ba Ti O O O Ba Ti O O O Ba Ti O O O Ba Ti O O O Ba Ti O O O Ba Ti O O O Ba Ti O O O Ba Ti O O O Ba Ti O O O Ba Ti O O O Ba Ti O O O Ba Ti O O O Ba Ti O O O Ba Ti O O O Ba Ti O O O Ba Ti O O O Ba Ti O O O Ba Ti O O Zr O O Zr O O Zr O O Zr O O Zr O O Zr O O Zr O O Zr O O Zr O O Zr O O Zr O O Zr O O Zr O O Zr O O Zr O O Zr O O Zr O O Zr O O Zr O O Zr O O Zr O O Zr O O Zr O O Zr O O Zr O O Zr O O Zr O O Zr O O Zr O O Zr O O Zr O O Zr O O Zr O O Zr O O Zr O O Zr O O Zr O O Zr O O Zr O O Zr O O Zr O O Zr O O Zr O O Zr O O", "substrate_atoms": 105, "positions_from_the_learned_potential_A": [[-2.01, 9.9, 6.9], [-4.01, 5.64, 7.94], [-1.98, 8.7, 8.16], [-0.03, 8.33, 8.08], [-2.02, 9.82, 9.57], [-2.03, 6.91, 9.42], [0.02, 8.49, 10.94], [-1.93, 5.74, 10.88], [-4.06, 5.61, 10.88], [-2.02, 7.0, 12.3], [-2.02, 9.83, 12.34], [-3.99, 5.66, 13.73], [-1.94, 8.55, 13.73], [-0.05, 8.44, 13.73], [-2.02, 9.83, 15.13], [-2.02, 7.0, 15.16], [0.02, 8.49, 16.56], [-1.95, 5.72, 16.56], [-4.05, 5.6, 16.56], [-2.02, 7.0, 17.95], [-2.02, 9.83, 17.99], [-3.99, 5.66, 19.38], [-1.94, 8.55, 19.38], [-0.05, 8.44, 19.38], [-2.01, 9.87, 20.78], [-2.04, 7.05, 20.84], [-3.97, 2.81, 22.21], [-1.95, 5.68, 22.31], [-4.09, 5.63, 22.2], [-2.05, 6.97, 23.72], [-2.03, 9.93, 23.6], [-4.01, 5.49, 25.43], [-2.02, 8.65, 24.87], [-0.19, 8.5, 25.04], [-2.38, 9.69, 26.38], [1.98, 4.23, 6.9], [4.0, 5.64, 7.94], [2.0, 3.03, 8.16], [-4.03, 8.33, 8.08], [1.97, 4.16, 9.57], [-6.03, 6.91, 9.42], [-3.98, 8.49, 10.94], [-5.93, 5.74, 10.88], [3.94, 5.61, 10.88], [-6.03, 7.0, 12.3], [1.97, 4.17, 12.34], [-3.97, 11.33, 13.73], [-5.94, 8.55, 13.73], [-4.05, 8.44, 13.73], [1.97, 4.17, 15.13], [-6.03, 7.0, 15.16], [-3.98, 8.49, 16.56], [-5.95, 5.72, 16.56], [3.95, 5.6, 16.56], [-6.03, 7.0, 17.95], [1.97, 4.17, 17.99], [-3.97, 11.33, 19.38], [-5.94, 8.55, 19.38], [-4.05, 8.44, 19.38], [1.97, 4.14, 20.79], [-6.03, 7.01, 20.81], [-3.97, 8.49, 22.13], [-5.92, 5.68, 22.13], [3.95, 5.61, 22.21], [-6.06, 7.0, 23.6], [2.0, 4.28, 23.79], [-0.04, 0.12, 25.28], [-5.85, 8.32, 24.83], [-4.01, 8.39, 24.8], [-5.76, 7.37, 26.41], [-2.03, 4.23, 6.9], [-0.0, 5.64, 7.94], [-2.0, 3.03, 8.16], [-0.04, 2.67, 8.08], [-2.03, 4.16, 9.57], [1.97, 6.91, 9.42], [0.0, 2.82, 10.94], [2.07, 5.74, 10.88], [-0.06, 5.61, 10.88], [1.98, 7.0, 12.3], [-2.03, 4.17, 12.34], [0.01, 5.66, 13.73], [-1.95, 2.89, 13.73], [-0.06, 2.77, 13.73], [-2.03, 4.17, 15.13], [1.98, 7.0, 15.16], [0.0, 2.83, 16.56], [2.05, 5.72, 16.56], [-0.05, 5.6, 16.56], [1.98, 7.0, 17.95], [-2.03, 4.17, 17.99], [0.01, 5.66, 19.38], [-1.95, 2.89, 19.38], [-0.06, 2.77, 19.38], [-2.04, 4.17, 20.76], [1.98, 6.99, 20.8], [-0.01, 2.86, 22.19], [2.1, 5.75, 22.26], [-0.08, 5.62, 22.23], [2.0, 7.06, 23.55], [-2.08, 4.21, 23.57], [0.03, 5.7, 25.04], [-1.85, 2.88, 25.1], [-0.01, 2.79, 24.96], [-1.84, 4.28, 26.28], [0.94, 7.16, 46.59], [-1.08, 2.2, 46.85], [-7.05, 6.44, 46.86], [-0.07, 1.49, 45.12], [-4.04, 10.69, 44.95], [1.92, 6.46, 44.95], [0.95, 7.15, 43.04], [-1.04, 2.18, 43.11], [-7.07, 6.45, 43.11], [-0.07, 1.49, 41.27], [-4.03, 10.68, 41.27], [1.93, 6.46, 41.27], [0.95, 7.15, 39.42], [-1.05, 2.19, 39.42], [-7.08, 6.46, 39.42], [-0.07, 1.49, 37.57], [-4.03, 10.68, 37.57], [1.93, 6.46, 37.57], [0.95, 7.15, 35.72], [-1.05, 2.19, 35.72], [-7.08, 6.46, 35.72], [-0.07, 1.49, 33.87], [-4.03, 10.68, 33.87], [1.93, 6.46, 33.87], [0.9, 7.17, 31.97], [-1.09, 2.15, 31.9], [-7.05, 6.52, 32.08], [-0.05, 1.44, 30.06], [-4.0, 10.7, 30.37], [1.91, 6.32, 29.93], [1.16, 7.23, 28.27], [-0.91, 2.3, 28.38], [-7.18, 6.25, 28.34], [-3.05, 9.99, 46.59], [-5.07, 5.03, 46.85], [-3.05, 3.61, 46.86], [-4.07, 4.32, 45.12], [-0.05, 7.86, 44.95], [-2.07, 9.29, 44.95], [-3.05, 9.99, 43.04], [-5.04, 5.01, 43.11], [-3.07, 3.62, 43.11], [-4.06, 4.32, 41.27], [-0.03, 7.85, 41.27], [-2.07, 9.29, 41.27], [-3.05, 9.99, 39.42], [-5.04, 5.02, 39.42], [-3.08, 3.63, 39.42], [-4.06, 4.32, 37.57], [-0.03, 7.85, 37.57], [-2.07, 9.29, 37.57], [-3.05, 9.99, 35.72], [-5.04, 5.02, 35.72], [-3.08, 3.63, 35.72], [-4.06, 4.32, 33.87], [-0.03, 7.85, 33.87], [-2.07, 9.29, 33.87], [-3.03, 10.04, 32.09], [-5.07, 4.96, 32.07], [-3.05, 3.66, 31.92], [-4.09, 4.36, 30.04], [-0.12, 7.72, 30.12], [-2.05, 9.33, 30.11], [-2.97, 9.9, 28.35], [-4.93, 5.19, 28.3], [-3.16, 3.53, 28.36], [-1.07, 4.32, 46.59], [0.93, 5.03, 46.85], [-5.04, 9.27, 46.86], [1.94, 4.32, 45.12], [-6.05, 7.86, 44.95], [-0.08, 3.63, 44.95], [-1.06, 4.32, 43.04], [0.96, 5.01, 43.11], [-5.06, 9.29, 43.11], [1.94, 4.32, 41.27], [-6.04, 7.85, 41.27], [-0.08, 3.63, 41.27], [-1.06, 4.32, 39.42], [0.96, 5.02, 39.42], [-5.07, 9.29, 39.42], [1.94, 4.32, 37.57], [-6.04, 7.85, 37.57], [-0.08, 3.63, 37.57], [-1.06, 4.32, 35.72], [0.96, 5.02, 35.72], [-5.07, 9.29, 35.72], [1.94, 4.32, 33.87], [-6.04, 7.85, 33.87], [-0.08, 3.63, 33.87], [-1.03, 4.31, 31.99], [1.0, 5.07, 32.04], [-5.09, 9.22, 32.04], [2.06, 4.25, 30.27], [-6.08, 7.82, 30.12], [0.0, 3.8, 30.12], [-1.22, 4.26, 28.34], [1.85, 7.11, 26.27], [-5.05, 9.46, 28.35], [-5.06, 7.16, 46.59], [-3.06, 7.87, 46.85], [-1.04, 6.44, 46.86], [-2.06, 7.16, 45.12], [-2.05, 5.03, 44.95], [-4.08, 6.46, 44.95], [-5.05, 7.15, 43.04], [-3.03, 7.85, 43.11], [-1.06, 6.45, 43.11], [-2.06, 7.15, 41.27], [-2.04, 5.02, 41.27], [-4.08, 6.46, 41.27], [-5.06, 7.15, 39.42], [-3.04, 7.85, 39.42], [-1.07, 6.46, 39.42], [-2.06, 7.15, 37.57], [-2.04, 5.02, 37.57], [-4.08, 6.46, 37.57], [-5.06, 7.15, 35.72], [-3.04, 7.85, 35.72], [-1.07, 6.46, 35.72], [-2.06, 7.15, 33.87], [-2.04, 5.02, 33.87], [-4.08, 6.46, 33.87], [-5.07, 7.09, 32.09], [-3.01, 7.91, 32.03], [-1.11, 6.41, 32.04], [-2.17, 7.22, 30.26], [-2.04, 5.15, 29.97], [-4.13, 6.44, 30.35], [-5.14, 7.21, 28.37], [-3.04, 7.64, 28.35], [-0.09, 5.78, 27.72]], "relaxed_positions_A": [[-2.01, 9.9, 6.9], [-4.01, 5.64, 7.94], [-1.98, 8.7, 8.16], [-0.03, 8.33, 8.08], [-2.02, 9.82, 9.57], [-2.03, 6.91, 9.42], [0.02, 8.49, 10.94], [-1.93, 5.74, 10.88], [-4.06, 5.61, 10.88], [-2.02, 7.0, 12.3], [-2.02, 9.83, 12.34], [-3.99, 5.66, 13.73], [-1.94, 8.55, 13.73], [-0.05, 8.44, 13.73], [-2.02, 9.83, 15.13], [-2.02, 7.0, 15.16], [0.02, 8.49, 16.56], [-1.95, 5.72, 16.56], [-4.05, 5.6, 16.56], [-2.02, 7.0, 17.95], [-2.02, 9.83, 17.99], [-3.99, 5.66, 19.38], [-1.94, 8.55, 19.38], [-0.05, 8.44, 19.38], [-2.01, 9.87, 20.78], [-2.04, 7.05, 20.84], [-3.97, 2.81, 22.21], [-1.95, 5.68, 22.3], [-4.09, 5.63, 22.2], [-2.05, 6.97, 23.72], [-2.03, 9.92, 23.6], [-4.01, 5.51, 25.38], [-2.02, 8.64, 24.87], [-0.19, 8.49, 25.04], [-2.38, 9.69, 26.38], [1.98, 4.23, 6.9], [4.0, 5.64, 7.94], [2.0, 3.03, 8.16], [-4.03, 8.33, 8.08], [1.97, 4.16, 9.57], [-6.03, 6.91, 9.42], [-3.98, 8.49, 10.94], [-5.93, 5.74, 10.88], [3.94, 5.61, 10.88], [-6.03, 7.0, 12.3], [1.97, 4.17, 12.34], [-3.97, 11.33, 13.73], [-5.94, 8.55, 13.73], [-4.05, 8.44, 13.73], [1.97, 4.17, 15.13], [-6.03, 7.0, 15.16], [-3.98, 8.49, 16.56], [-5.95, 5.72, 16.56], [3.95, 5.6, 16.56], [-6.03, 7.0, 17.95], [1.97, 4.17, 17.99], [-3.97, 11.33, 19.38], [-5.94, 8.55, 19.38], [-4.05, 8.44, 19.38], [1.97, 4.14, 20.79], [-6.03, 7.01, 20.81], [-3.98, 8.49, 22.14], [-5.92, 5.67, 22.13], [3.95, 5.62, 22.21], [-6.06, 7.01, 23.6], [1.99, 4.28, 23.78], [-0.04, 0.11, 25.25], [-5.87, 8.33, 24.83], [-4.02, 8.39, 24.81], [-5.77, 7.37, 26.41], [-2.03, 4.23, 6.9], [-0.0, 5.64, 7.94], [-2.0, 3.03, 8.16], [-0.04, 2.67, 8.08], [-2.03, 4.16, 9.57], [1.97, 6.91, 9.42], [0.0, 2.82, 10.94], [2.07, 5.74, 10.88], [-0.06, 5.61, 10.88], [1.98, 7.0, 12.3], [-2.03, 4.17, 12.34], [0.01, 5.66, 13.73], [-1.95, 2.89, 13.73], [-0.06, 2.77, 13.73], [-2.03, 4.17, 15.13], [1.98, 7.0, 15.16], [0.0, 2.83, 16.56], [2.05, 5.72, 16.56], [-0.05, 5.6, 16.56], [1.98, 7.0, 17.95], [-2.03, 4.17, 17.99], [0.01, 5.66, 19.38], [-1.95, 2.89, 19.38], [-0.06, 2.77, 19.38], [-2.04, 4.18, 20.76], [1.98, 7.0, 20.81], [-0.01, 2.86, 22.19], [2.1, 5.75, 22.25], [-0.08, 5.62, 22.23], [2.0, 7.06, 23.55], [-2.08, 4.21, 23.57], [0.03, 5.7, 25.04], [-1.86, 2.88, 25.09], [-0.01, 2.79, 24.97], [-1.86, 4.29, 26.28], [0.94, 7.15, 46.62], [-1.07, 2.2, 46.88], [-7.04, 6.43, 46.88], [-0.07, 1.49, 45.15], [-4.04, 10.69, 44.98], [1.93, 6.46, 44.98], [0.95, 7.15, 43.07], [-1.04, 2.18, 43.14], [-7.06, 6.45, 43.14], [-0.07, 1.48, 41.3], [-4.03, 10.68, 41.3], [1.93, 6.45, 41.3], [0.95, 7.15, 39.45], [-1.05, 2.18, 39.45], [-7.07, 6.45, 39.45], [-0.07, 1.48, 37.6], [-4.03, 10.68, 37.6], [1.93, 6.45, 37.6], [0.95, 7.15, 35.75], [-1.05, 2.18, 35.75], [-7.07, 6.45, 35.75], [-0.07, 1.48, 33.9], [-4.03, 10.68, 33.9], [1.93, 6.45, 33.9], [0.9, 7.17, 31.98], [-1.09, 2.14, 31.93], [-7.04, 6.51, 32.09], [-0.05, 1.44, 30.06], [-4.0, 10.7, 30.39], [1.91, 6.31, 29.94], [1.17, 7.22, 28.25], [-0.9, 2.3, 28.37], [-7.17, 6.24, 28.35], [-3.05, 9.98, 46.62], [-5.07, 5.03, 46.88], [-3.05, 3.6, 46.88], [-4.06, 4.32, 45.15], [-0.04, 7.85, 44.98], [-2.07, 9.29, 44.98], [-3.04, 9.98, 43.07], [-5.04, 5.01, 43.14], [-3.07, 3.61, 43.14], [-4.06, 4.32, 41.3], [-0.03, 7.84, 41.3], [-2.06, 9.28, 41.3], [-3.05, 9.98, 39.45], [-5.04, 5.01, 39.45], [-3.08, 3.62, 39.45], [-4.06, 4.32, 37.6], [-0.03, 7.84, 37.6], [-2.06, 9.28, 37.6], [-3.05, 9.98, 35.75], [-5.04, 5.01, 35.75], [-3.08, 3.62, 35.75], [-4.06, 4.32, 33.9], [-0.03, 7.84, 33.9], [-2.06, 9.28, 33.9], [-3.04, 10.03, 32.1], [-5.07, 4.95, 32.09], [-3.04, 3.66, 31.94], [-4.08, 4.35, 30.05], [-0.11, 7.71, 30.13], [-2.04, 9.33, 30.12], [-2.95, 9.9, 28.34], [-4.91, 5.18, 28.3], [-3.16, 3.51, 28.37], [-1.06, 4.32, 46.62], [0.93, 5.03, 46.88], [-5.04, 9.26, 46.88], [1.94, 4.32, 45.15], [-6.05, 7.85, 44.98], [-0.08, 3.62, 44.98], [-1.06, 4.31, 43.07], [0.97, 5.01, 43.14], [-5.06, 9.28, 43.14], [1.94, 4.32, 41.3], [-6.03, 7.84, 41.3], [-0.08, 3.62, 41.3], [-1.06, 4.32, 39.45], [0.96, 5.01, 39.45], [-5.07, 9.28, 39.45], [1.94, 4.32, 37.6], [-6.03, 7.84, 37.6], [-0.08, 3.62, 37.6], [-1.06, 4.32, 35.75], [0.96, 5.01, 35.75], [-5.07, 9.28, 35.75], [1.94, 4.32, 33.9], [-6.03, 7.84, 33.9], [-0.08, 3.62, 33.9], [-1.02, 4.3, 31.99], [1.01, 5.06, 32.06], [-5.1, 9.21, 32.06], [2.06, 4.25, 30.28], [-6.07, 7.81, 30.13], [-0.0, 3.78, 30.14], [-1.22, 4.25, 28.32], [1.86, 7.11, 26.27], [-5.05, 9.46, 28.36], [-5.06, 7.15, 46.62], [-3.06, 7.86, 46.88], [-1.04, 6.43, 46.88], [-2.06, 7.15, 45.15], [-2.05, 5.02, 44.98], [-4.08, 6.46, 44.98], [-5.05, 7.15, 43.07], [-3.03, 7.84, 43.14], [-1.06, 6.45, 43.14], [-2.05, 7.15, 41.3], [-2.04, 5.01, 41.3], [-4.07, 6.45, 41.3], [-5.05, 7.15, 39.45], [-3.03, 7.84, 39.45], [-1.07, 6.45, 39.45], [-2.05, 7.15, 37.6], [-2.04, 5.01, 37.6], [-4.07, 6.45, 37.6], [-5.05, 7.15, 35.75], [-3.03, 7.84, 35.75], [-1.07, 6.45, 35.75], [-2.05, 7.15, 33.9], [-2.04, 5.01, 33.9], [-4.07, 6.45, 33.9], [-5.06, 7.09, 32.1], [-3.0, 7.91, 32.05], [-1.11, 6.41, 32.06], [-2.16, 7.22, 30.26], [-2.03, 5.15, 29.98], [-4.12, 6.43, 30.36], [-5.15, 7.2, 28.37], [-3.03, 7.64, 28.36], [-0.06, 5.75, 27.72]], "largest_force_eV_per_A": 0.071}, "notes_on_the_results": {"warnings": ["BaTiO₃'s bare levels, and so the dipole, are those of its partly filled plane, and may be far from a real surface's. So may the line-up, where the crystals hardly bond.", "In the slab of ZrO₂, the elements' potentials have shifted from the bulk's by amounts that differ by 0.41 eV, and their mean places its edges.", "The joined cell has rearranged, moving an atom of O in BaTiO₃ by 2.5 Å and an atom of O in ZrO₂ by 3.1 Å, and another search could end elsewhere.", "The crystals have begun to react or mix, and the values include that. These atoms have lost at least half of their shortest bonds to their own crystal, and are bonded to the other: 1 O of ZrO₂ (from Zr to Ti)."]}, "run_times": ["structure search with the learned potential PET-MAD and D3 (237 atoms): 960 s on 16 vCPUs (AMD EPYC).", "r²SCAN+rVV10 potentials and edges of a bulk crystal in our DFT code, 2 runs (3 to 5 atoms): 3 to 8 s each on 16 vCPUs (AMD EPYC, Intel Xeon).", "HSE06 band edges of a bulk crystal in our DFT code, 2 runs (3 to 5 atoms): 6 to 7 s each on 16 vCPUs (AMD EPYC, Intel Xeon).", "r²SCAN+rVV10 relaxation of a slab in our DFT code, 3 runs (105 to 237 atoms): 63 to 503 s each on 16 vCPUs (AMD EPYC, Intel Xeon).", "r²SCAN+rVV10 single point of a slab in our DFT code, 3 runs (105 to 237 atoms): 63 to 283 s each on 16 vCPUs (AMD EPYC)."]}